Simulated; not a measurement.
{"formula": "BaB5O7F3", "space_group": "Cmc2_1", "property": "infrared spectrum", "method": {"name": "r²SCAN, from the harmonic vibrations at Γ and the Born charges", "program": "dft", "known_error": "In our tests of r²SCAN on 200 measured infrared and Raman lines of 41 crystals, half of the frequencies were within 1.6% and nine in ten within 7%, soft ones worst, but no intensity was compared with a measurement."}, "notes": ["By symmetry, the optical modes are 22A2, seen in Raman spectra alone; and 25A1 + 21B1 + 25B2, seen in both Raman and infrared spectra.", "Only a few kinds of bond are examined in naming a mode's motion, so it may also stretch others.", "The lines are at their harmonic, transverse frequencies. Stability away from Γ wasn't calculated. Intensities are areas, averaged over directions and for a mole of the formula as it's written. A relative one has the largest as 100, and is null where symmetry forbids the line. Brackets give the direction of the field that is absorbed. Only the main shares of the kinetic energy are given.", "The remaining notes are on the crystal's structure and ground state.", "The gap in r²SCAN is typically 20 to 30% too narrow, by our tests."], "caution": "Some of these results are doubtful; see the notes after them.", "structure": {"cell": {"a": 10.194, "b": 9.026, "c": 8.27}, "sites": [["Ba", "4a", 0, 0.2527, 0], ["B", "4a", 0, 0.327, 0.3905], ["B", "8b", 0.1356, 0.1524, 0.5814], ["B", "8b", 0.2294, 0.2633, 0.3262], ["O", "4a", 0, 0.1995, 0.5112], ["O", "8b", 0.1129, 0.3245, 0.2845], ["O", "8b", 0.1579, 0.2224, 0.7368], ["O", "8b", 0.2388, 0.1867, 0.4683], ["F", "4a", 0, 0.4579, 0.4841], ["F", "8b", 0.1301, -0.0032, 0.6017]], "relaxed_in": "r²SCAN", "starting_structure": "a guess, made by putting other elements into another crystal's structure, and relaxing or resizing it with learned potentials"}, "values": {"infrared_active_lines": 71, "strongest_line_cm-1": 1378, "its_intensity_km_per_mol": 1714, "total_intensity_km_per_mol": 12892, "highest_polar_longitudinal_frequency_cm-1": 1477, "lines": [{"frequency_cm-1": 35, "symmetry": "A2", "relative_intensity": null, "raman_active": true, "kinetic_energy": "F 51%, O 39%"}, {"frequency_cm-1": 66, "symmetry": "A1 (∥ c)", "relative_intensity": 0, "raman_active": true, "kinetic_energy": "Ba 71%, F 16%"}, {"frequency_cm-1": 77, "symmetry": "B1 (∥ a)", "relative_intensity": 0, "raman_active": true, "kinetic_energy": "F 47%, O 36%"}, {"frequency_cm-1": 83, "symmetry": "A1 (∥ c)", "relative_intensity": 0, "raman_active": true, "kinetic_energy": "F 43%, O 40%"}, {"frequency_cm-1": 86, "symmetry": "B2 (∥ b)", "relative_intensity": 0, "raman_active": true, "kinetic_energy": "Ba 50%, F 23%, O 22%"}, {"frequency_cm-1": 88, "symmetry": "A2", "relative_intensity": null, "raman_active": true, "kinetic_energy": "F 37%, Ba 30%, O 28%"}, {"frequency_cm-1": 109, "symmetry": "B1 (∥ a)", "relative_intensity": 0, "raman_active": true, "kinetic_energy": "O 54%, F 37%"}, {"frequency_cm-1": 117, "symmetry": "B2 (∥ b)", "relative_intensity": 4, "raman_active": true, "kinetic_energy": "Ba 60%, O 22%"}, {"frequency_cm-1": 128, "symmetry": "B2 (∥ b)", "relative_intensity": 0, "raman_active": true, "kinetic_energy": "F 50%, O 38%"}, {"frequency_cm-1": 128, "symmetry": "A2", "relative_intensity": null, "raman_active": true, "kinetic_energy": "Ba 41%, F 36%, O 19%"}, {"frequency_cm-1": 142, "symmetry": "B1 (∥ a)", "relative_intensity": 0, "raman_active": true, "kinetic_energy": "F 56%, O 38%"}, {"frequency_cm-1": 143, "symmetry": "A1 (∥ c)", "relative_intensity": 0, "raman_active": true, "kinetic_energy": "O 39%, F 34%, Ba 22%"}, {"frequency_cm-1": 155, "symmetry": "A1 (∥ c)", "relative_intensity": 3, "raman_active": true, "kinetic_energy": "Ba 44%, O 41%"}, {"frequency_cm-1": 160, "symmetry": "B2 (∥ b)", "relative_intensity": 0, "raman_active": true, "kinetic_energy": "F 38%, Ba 35%, O 23%"}, {"frequency_cm-1": 161, "symmetry": "A1 (∥ c)", "relative_intensity": 2, "raman_active": true, "kinetic_energy": "O 39%, F 31%, Ba 18%"}, {"frequency_cm-1": 169, "symmetry": "B1 (∥ a)", "relative_intensity": 5, "raman_active": true, "kinetic_energy": "Ba 48%, O 29%"}, {"frequency_cm-1": 176, "symmetry": "A2", "relative_intensity": null, "raman_active": true, "kinetic_energy": "O 54%, Ba 23%"}, {"frequency_cm-1": 198, "symmetry": "A2", "relative_intensity": null, "raman_active": true, "kinetic_energy": "F 63%, O 28%"}, {"frequency_cm-1": 204, "symmetry": "B2 (∥ b)", "relative_intensity": 0, "raman_active": true, "kinetic_energy": "F 50%, O 40%"}, {"frequency_cm-1": 226, "symmetry": "A1 (∥ c)", "relative_intensity": 0, "raman_active": true, "kinetic_energy": "O 49%, F 46%"}, {"frequency_cm-1": 241, "symmetry": "A2", "relative_intensity": null, "raman_active": true, "kinetic_energy": "O 67%, B 20%"}, {"frequency_cm-1": 276, "symmetry": "B1 (∥ a)", "relative_intensity": 0, "raman_active": true, "kinetic_energy": "F 61%, O 26%"}, {"frequency_cm-1": 276, "symmetry": "A2", "relative_intensity": null, "raman_active": true, "kinetic_energy": "O 50%, F 34%, B 15%"}, {"frequency_cm-1": 284, "symmetry": "B2 (∥ b)", "relative_intensity": 0, "raman_active": true, "kinetic_energy": "O 58%, F 31%"}, {"frequency_cm-1": 301, "symmetry": "A1 (∥ c)", "relative_intensity": 0, "raman_active": true, "kinetic_energy": "F 80%"}, {"frequency_cm-1": 303, "symmetry": "B1 (∥ a)", "relative_intensity": 0, "raman_active": true, "kinetic_energy": "O 59%, F 34%"}, {"frequency_cm-1": 307, "symmetry": "B2 (∥ b)", "relative_intensity": 0, "raman_active": true, "kinetic_energy": "F 66%, O 26%"}, {"frequency_cm-1": 315, "symmetry": "A2", "relative_intensity": null, "raman_active": true, "kinetic_energy": "O 60%, F 28%"}, {"frequency_cm-1": 319, "symmetry": "A1 (∥ c)", "relative_intensity": 1, "raman_active": true, "kinetic_energy": "O 55%, F 32%"}, {"frequency_cm-1": 327, "symmetry": "B1 (∥ a)", "relative_intensity": 0, "raman_active": true, "kinetic_energy": "O 69%, F 23%"}, {"frequency_cm-1": 330, "symmetry": "B2 (∥ b)", "relative_intensity": 0, "raman_active": true, "kinetic_energy": "O 65%, F 21%"}, {"frequency_cm-1": 382, "symmetry": "A1 (∥ c)", "relative_intensity": 0, "raman_active": true, "kinetic_energy": "O 81%"}, {"frequency_cm-1": 402, "symmetry": "B2 (∥ b)", "relative_intensity": 0, "raman_active": true, "kinetic_energy": "O 63%, F 19%, B 17%"}, {"frequency_cm-1": 412, "symmetry": "B1 (∥ a)", "relative_intensity": 1, "raman_active": true, "kinetic_energy": "O 60%, B 22%, F 17%"}, {"frequency_cm-1": 422, "symmetry": "B2 (∥ b)", "relative_intensity": 0, "raman_active": true, "kinetic_energy": "O 74%, B 16%"}, {"frequency_cm-1": 422, "symmetry": "A2", "relative_intensity": null, "raman_active": true, "kinetic_energy": "O 63%, B 22%, F 15%"}, {"frequency_cm-1": 450, "symmetry": "A2", "relative_intensity": null, "raman_active": true, "kinetic_energy": "O 55%, F 25%, B 20%"}, {"frequency_cm-1": 463, "symmetry": "A1 (∥ c)", "relative_intensity": 0, "raman_active": true, "kinetic_energy": "O 68%, F 18%"}, {"frequency_cm-1": 495, "symmetry": "A1 (∥ c)", "relative_intensity": 0, "raman_active": true, "kinetic_energy": "O 58%, F 33%"}, {"frequency_cm-1": 496, "symmetry": "B1 (∥ a)", "relative_intensity": 0, "raman_active": true, "kinetic_energy": "O 51%, F 37%"}, {"frequency_cm-1": 499, "symmetry": "B2 (∥ b)", "relative_intensity": 1, "raman_active": true, "kinetic_energy": "O 56%, F 29%"}, {"frequency_cm-1": 524, "symmetry": "A2", "relative_intensity": null, "raman_active": true, "kinetic_energy": "F 48%, O 40%"}, {"frequency_cm-1": 539, "symmetry": "B1 (∥ a)", "relative_intensity": 1, "raman_active": true, "kinetic_energy": "O 50%, B 34%, F 15%"}, {"frequency_cm-1": 552, "symmetry": "A1 (∥ c)", "relative_intensity": 5, "raman_active": true, "kinetic_energy": "F 44%, O 34%, B 22%"}, {"frequency_cm-1": 558, "symmetry": "A2", "relative_intensity": null, "raman_active": true, "kinetic_energy": "O 68%, B 20%"}, {"frequency_cm-1": 558, "symmetry": "B2 (∥ b)", "relative_intensity": 0, "raman_active": true, "kinetic_energy": "F 45%, O 43%"}, {"frequency_cm-1": 577, "symmetry": "A1 (∥ c)", "relative_intensity": 0, "raman_active": true, "kinetic_energy": "O 62%, F 25%"}, {"frequency_cm-1": 582, "symmetry": "B2 (∥ b)", "relative_intensity": 1, "raman_active": true, "kinetic_energy": "B 47%, O 43%"}, {"frequency_cm-1": 590, "symmetry": "B1 (∥ a)", "relative_intensity": 4, "raman_active": true, "kinetic_energy": "O 71%, B 23%"}, {"frequency_cm-1": 605, "symmetry": "A1 (∥ c)", "relative_intensity": 1, "raman_active": true, "kinetic_energy": "O 60%, B 28%"}, {"frequency_cm-1": 637, "symmetry": "B2 (∥ b)", "relative_intensity": 0, "raman_active": true, "kinetic_energy": "O 70%, F 17%"}, {"frequency_cm-1": 659, "symmetry": "B1 (∥ a)", "relative_intensity": 52, "raman_active": true, "kinetic_energy": "B 47%, O 45%"}, {"frequency_cm-1": 675, "symmetry": "A2", "relative_intensity": null, "raman_active": true, "kinetic_energy": "B 59%, O 38%"}, {"frequency_cm-1": 675, "symmetry": "A1 (∥ c)", "relative_intensity": 2, "raman_active": true, "kinetic_energy": "B 73%, O 25%"}, {"frequency_cm-1": 677, "symmetry": "B2 (∥ b)", "relative_intensity": 6, "raman_active": true, "kinetic_energy": "B 60%, O 36%"}, {"frequency_cm-1": 697, "symmetry": "B1 (∥ a)", "relative_intensity": 0, "raman_active": true, "kinetic_energy": "B 66%, O 31%"}, {"frequency_cm-1": 700, "symmetry": "B2 (∥ b)", "relative_intensity": 7, "raman_active": true, "kinetic_energy": "O 49%, B 41%"}, {"frequency_cm-1": 710, "symmetry": "A1 (∥ c)", "relative_intensity": 14, "raman_active": true, "kinetic_energy": "B 51%, O 43%"}, {"frequency_cm-1": 713, "symmetry": "A2", "relative_intensity": null, "raman_active": true, "kinetic_energy": "O 50%, B 47%"}, {"frequency_cm-1": 741, "symmetry": "A2", "relative_intensity": null, "raman_active": true, "kinetic_energy": "O 57%, B 39%", "motion": "stretches B–O"}, {"frequency_cm-1": 757, "symmetry": "B1 (∥ a)", "relative_intensity": 13, "raman_active": true, "kinetic_energy": "O 72%, B 22%", "motion": "stretches B–O"}, {"frequency_cm-1": 786, "symmetry": "A2", "relative_intensity": null, "raman_active": true, "kinetic_energy": "O 78%, B 21%"}, {"frequency_cm-1": 796, "symmetry": "A1 (∥ c)", "relative_intensity": 1, "raman_active": true, "kinetic_energy": "O 79%", "motion": "stretches B–O"}, {"frequency_cm-1": 797, "symmetry": "B1 (∥ a)", "relative_intensity": 10, "raman_active": true, "kinetic_energy": "O 65%, B 25%"}, {"frequency_cm-1": 801, "symmetry": "B2 (∥ b)", "relative_intensity": 1, "raman_active": true, "kinetic_energy": "O 77%, F 17%"}, {"frequency_cm-1": 824, "symmetry": "B2 (∥ b)", "relative_intensity": 15, "raman_active": true, "kinetic_energy": "B 53%, O 40%", "motion": "stretches B–O"}, {"frequency_cm-1": 861, "symmetry": "A1 (∥ c)", "relative_intensity": 9, "raman_active": true, "kinetic_energy": "O 54%, B 33%"}, {"frequency_cm-1": 865, "symmetry": "B1 (∥ a)", "relative_intensity": 29, "raman_active": true, "kinetic_energy": "O 57%, B 41%"}, {"frequency_cm-1": 956, "symmetry": "B2 (∥ b)", "relative_intensity": 23, "raman_active": true, "kinetic_energy": "O 47%, B 42%"}, {"frequency_cm-1": 960, "symmetry": "A1 (∥ c)", "relative_intensity": 6, "raman_active": true, "kinetic_energy": "B 49%, O 43%"}, {"frequency_cm-1": 962, "symmetry": "A2", "relative_intensity": null, "raman_active": true, "kinetic_energy": "B 60%, O 24%, F 16%", "motion": "stretches B–F"}, {"frequency_cm-1": 989, "symmetry": "A1 (∥ c)", "relative_intensity": 90, "raman_active": true, "kinetic_energy": "B 75%, O 20%", "motion": "stretches B–O"}, {"frequency_cm-1": 997, "symmetry": "A2", "relative_intensity": null, "raman_active": true, "kinetic_energy": "B 68%, O 30%", "motion": "stretches B–O"}, {"frequency_cm-1": 999, "symmetry": "B1 (∥ a)", "relative_intensity": 13, "raman_active": true, "kinetic_energy": "B 78%", "motion": "stretches B–F"}, {"frequency_cm-1": 1024, "symmetry": "A1 (∥ c)", "relative_intensity": 66, "raman_active": true, "kinetic_energy": "B 74%, O 15%", "motion": "stretches B–F and B–O"}, {"frequency_cm-1": 1024, "symmetry": "B2 (∥ b)", "relative_intensity": 24, "raman_active": true, "kinetic_energy": "B 76%", "motion": "stretches B–F"}, {"frequency_cm-1": 1042, "symmetry": "A2", "relative_intensity": null, "raman_active": true, "kinetic_energy": "O 54%, B 46%", "motion": "stretches B–O"}, {"frequency_cm-1": 1047, "symmetry": "B2 (∥ b)", "relative_intensity": 33, "raman_active": true, "kinetic_energy": "B 76%, O 22%", "motion": "stretches B–O"}, {"frequency_cm-1": 1048, "symmetry": "B1 (∥ a)", "relative_intensity": 29, "raman_active": true, "kinetic_energy": "B 63%, O 36%", "motion": "stretches B–O"}, {"frequency_cm-1": 1059, "symmetry": "B2 (∥ b)", "relative_intensity": 19, "raman_active": true, "kinetic_energy": "B 68%, O 28%", "motion": "stretches B–O"}, {"frequency_cm-1": 1064, "symmetry": "A1 (∥ c)", "relative_intensity": 7, "raman_active": true, "kinetic_energy": "B 74%, O 21%", "motion": "stretches B–O and B–F"}, {"frequency_cm-1": 1178, "symmetry": "A1 (∥ c)", "relative_intensity": 2, "raman_active": true, "kinetic_energy": "O 65%, B 34%", "motion": "stretches B–O"}, {"frequency_cm-1": 1191, "symmetry": "A2", "relative_intensity": null, "raman_active": true, "kinetic_energy": "B 50%, O 50%", "motion": "stretches B–O"}, {"frequency_cm-1": 1211, "symmetry": "B1 (∥ a)", "relative_intensity": 42, "raman_active": true, "kinetic_energy": "O 52%, B 48%", "motion": "stretches B–O"}, {"frequency_cm-1": 1217, "symmetry": "B2 (∥ b)", "relative_intensity": 0, "raman_active": true, "kinetic_energy": "O 51%, B 49%", "motion": "stretches B–O"}, {"frequency_cm-1": 1315, "symmetry": "A2", "relative_intensity": null, "raman_active": true, "kinetic_energy": "B 76%, O 24%", "motion": "stretches B–O"}, {"frequency_cm-1": 1321, "symmetry": "A1 (∥ c)", "relative_intensity": 68, "raman_active": true, "kinetic_energy": "B 77%, O 23%", "motion": "stretches B–O"}, {"frequency_cm-1": 1378, "symmetry": "B1 (∥ a)", "relative_intensity": 100, "raman_active": true, "kinetic_energy": "B 78%, O 22%", "motion": "stretches B–O"}, {"frequency_cm-1": 1392, "symmetry": "A2", "relative_intensity": null, "raman_active": true, "kinetic_energy": "B 76%, O 24%", "motion": "stretches B–O"}, {"frequency_cm-1": 1393, "symmetry": "B1 (∥ a)", "relative_intensity": 5, "raman_active": true, "kinetic_energy": "B 69%, O 31%", "motion": "stretches B–O"}, {"frequency_cm-1": 1432, "symmetry": "B2 (∥ b)", "relative_intensity": 16, "raman_active": true, "kinetic_energy": "B 67%, O 32%", "motion": "stretches B–O"}, {"frequency_cm-1": 1442, "symmetry": "A1 (∥ c)", "relative_intensity": 6, "raman_active": true, "kinetic_energy": "B 67%, O 33%", "motion": "stretches B–O"}, {"frequency_cm-1": 1454, "symmetry": "B2 (∥ b)", "relative_intensity": 5, "raman_active": true, "kinetic_energy": "B 68%, O 31%", "motion": "stretches B–O"}]}, "ground_state": {"method": "r²SCAN", "program": "dft", "energy_above_hull_meV_per_atom": 2, "magnetic_order": "none"}, "notes_on_the_results": {"notes": ["The second strongest line, at 989 cm⁻¹, is 90% as strong as the strongest, so a small error could make them change places.", "The Born charges, as means over directions and each element's atoms, are 2.68 for Ba, 2.35 for B, −1.61 for O and −1.04 for F. A line's dipole needn't follow from the mean Born charges, since their principal values run from 0.77 to 2.98 for B, from −2.77 to −0.72 for O and from −1.88 to −0.62 for F."]}, "run_times": {"this_property": ["r²SCAN DFPT Γ-point phonons, permittivity and Born charges with their ground state (32 atoms, 32 k-points, further k-points of its own for the field's response): 84 s on 16 vCPUs (AMD EPYC)."]}}